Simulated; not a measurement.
{"formula": "Fr3CrH6", "space_group": "Fm-3m", "property": "Bader charges", "method": {"name": "r²SCAN, with Bader's analysis of the density", "program": "our DFT code", "known_error": "In our tests on over 100 crystals, our DFT code's and VASP's mean charges of an element differed by 0.01 e in the median, and by about 0.3 e at most, in perchlorates, where our DFT code's match a calculation with all the electrons."}, "notes": ["A Bader charge is not an oxidation state: in a salt it's usually smaller, and in an alloy it also counts how the atoms share the space.", "Our own script averages the atoms' charges, and gives any maximum of the density on a bond between two like atoms of a non-metal or metalloid to those atoms.", "The values leave out spin–orbit coupling.", "The remaining notes are on the crystal's structure and ground state.", "Nearly all the compounds of Fr from which the hull is built are copies of like elements' compounds, so a missing competing phase is likelier than usual.", "r²SCAN can choose the wrong magnetic order, or give one to a crystal that really has none."], "caution": "The crystal's structure or ground state is in some doubt; see the notes after the results.", "values": {"mean_charges_e": {"Fr": 0.8, "Cr": 1.26, "H": -0.61}, "mean_basin_volumes_Å3": {"Fr": 40.8, "Cr": 11.6, "H": 12.4}}, "structure": {"cell": {"a": 9.416}, "sites": [["Fr", "4a", 0, 0, 0], ["Fr", "8c", 0.25, 0.25, 0.25], ["Cr", "4b", 0.5, 0.5, 0.5], ["H", "24e", 0.3136, 0, 0]], "relaxed_in": "r²SCAN", "starting_structure": "a guess, made by putting other elements into another crystal's structure, with its cell estimated from like compounds, by learned potentials and a fit to DFT's volumes"}, "ground_state": {"method": "r²SCAN", "program": "our DFT code", "energy_above_hull_meV_per_atom": 0, "magnetic_order": "antiferromagnetic"}, "notes_on_the_results": {"notes": ["The remaining notes are on the crystal's structure and ground state.", "Without a U, the gap in r²SCAN of a compound with moments on an open d shell can be several times too narrow."]}, "run_times": {"this_property": ["Our DFT code, r²SCAN single point with Bader charges (20 atoms, 108 k-points, spin-polarised): 9 s on 16 vCPUs (AMD EPYC)."]}}